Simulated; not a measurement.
{"material": "amorphous Si₁₅Se₈₅", "family": "chalcogenide glasses", "design": {"Ge": 0, "As": 0, "Sb": 0, "Si": 15, "Ga": 0, "chalcogens": {"Se": 100}}, "nominal_atomic_percent": {"Si": 15, "Se": 85.0}, "method": "One small cell of this glass, which a learned potential quenched from the melt. r²SCAN-D3 in the DFT code relaxed the atoms without spin, in a cell whose volume the potential had set, and HSE06 was run on the result. A gap lies between a cell's highest filled and lowest empty levels at Γ. The gap without tail states leaves about four orbitals per hundred atoms out of each band. The formation energy is from the elements' crystals, with no correction. The quench is many orders of magnitude faster than any real melt's, and the glass has no hydrogen or pores, so a deposited film may be denser or lighter. This composition may crystallise or unmix when it is really melted. In tests r²SCAN-D3 lowered the potential's resting cells by 20 to 75 meV/atom, so the potential's structures are approximate.", "check_against_measurements": "None of these values has been checked against measurements.", "atoms_in_the_cell": {"Se": 68, "Si": 12}, "shows_crystalline_order": false, "formation_energy_ev_per_atom": -0.127, "r2scan_gap_ev": 1.418, "r2scan_gap_without_tail_states_ev": 1.771, "hse06_gap_ev": 2.046, "hse06_gap_without_tail_states_ev": 2.413, "relaxation": {"converged": true, "steps": 26, "energy_change_ev": -4.489, "largest_force_left_ev_per_angstrom": 0.041}, "structure_from_the_learned_potential": {"cubic_cell_side_angstrom": 13.752, "positions_angstrom": {"Se": [[3.656, 9.694, 0.945], [2.795, 8.286, 7.495], [7.9, 2.975, 12.934], [5.495, 10.017, 9.045], [12.628, 7.557, 11.695], [10.453, 12.322, 0.679], [1.127, 10.476, 9.672], [5.163, 2.031, 3.521], [8.23, 6.113, 2.99], [2.556, 7.582, 5.271], [12.538, 4.186, 13.213], [11.72, 5.515, 3.017], [4.138, 10.19, 7.146], [4.681, 6.061, 1.56], [7.449, 2.532, 3.487], [11.144, 0.763, 3.596], [9.245, 9.733, 3.001], [0.666, 4.116, 7.816], [1.978, 7.455, 12.109], [3.375, 13.627, 0.614], [12.551, 7.011, 4.624], [5.763, 3.86, 12.535], [7.147, 8.5, 0.218], [4.058, 12.304, 10.963], [11.674, 2.494, 8.577], [8.035, 0.969, 7.23], [12.425, 9.672, 1.998], [1.511, 9.524, 4.412], [8.109, 11.956, 11.469], [7.196, 7.405, 10.718], [9.235, 13.258, 4.148], [4.713, 1.724, 5.826], [3.024, 4.034, 7.612], [7.437, 3.209, 7.612], [8.863, 5.784, 10.315], [10.414, 2.209, 1.888], [11.798, 11.265, 11.451], [10.548, 7.789, 12.785], [5.493, 5.454, 5.121], [2.353, 3.521, 0.168], [7.394, 0.798, 0.021], [0.471, 6.32, 8.753], [0.8, 3.531, 12.16], [13.481, 0.743, 0.505], [5.731, 8.906, 3.816], [0.406, 0.334, 10.249], [0.785, 1.263, 6.58], [10.739, 1.082, 11.954], [2.11, 11.144, 11.713], [1.736, 1.671, 3.335], [3.709, 4.916, 9.682], [1.271, 12.803, 5.773], [4.355, 7.494, 11.881], [6.101, 13.683, 6.339], [6.757, 11.878, 1.697], [9.939, 1.321, 9.748], [2.386, 13.174, 3.735], [9.841, 10.989, 10.182], [3.817, 0.569, 12.129], [13.438, 3.84, 3.02], [9.593, 5.654, 12.542], [12.155, 6.141, 9.85], [8.987, 4.381, 6.249], [1.129, 6.901, 1.751], [0.204, 10.269, 0.242], [12.115, 12.464, 7.871], [6.605, 7.998, 8.539], [5.482, 3.452, 10.226]], "Si": [[1.751, 8.581, 0.352], [4.946, 7.945, 0.287], [8.958, 11.898, 2.334], [7.132, 9.679, 2.188], [6.038, 6.705, 3.293], [7.509, 4.581, 4.521], [1.803, 1.48, 1.057], [13.214, 12.051, 9.811], [0.037, 8.287, 3.173], [12.545, 2.71, 1.216], [9.179, 13.416, 12.88], [13.095, 0.714, 8.28]]}}, "structure_relaxed_by_dft": {"cubic_cell_side_angstrom": 13.752, "positions_angstrom": {"Se": [[3.533, 9.658, 0.952], [3.142, 8.251, 7.896], [7.709, 3.062, 12.672], [6.445, 9.564, 9.247], [12.882, 7.614, 11.579], [10.264, 12.361, 0.654], [0.472, 10.431, 8.804], [5.619, 2.292, 3.39], [8.409, 6.63, 3.109], [2.776, 7.668, 5.699], [12.872, 4.287, 13.226], [11.657, 5.064, 3.157], [4.809, 9.977, 7.663], [5.04, 6.173, 1.465], [7.856, 2.96, 3.637], [11.178, 1.21, 3.557], [9.196, 10.017, 3.231], [0.543, 3.932, 8.846], [2.361, 6.829, 12.58], [3.491, 13.336, 0.443], [12.505, 6.548, 4.78], [5.556, 3.665, 12.131], [7.172, 9.028, 0.26], [3.511, 11.617, 10.883], [11.135, 2.487, 8.686], [8.366, 1.465, 7.111], [12.409, 9.188, 2.196], [1.173, 9.308, 4.91], [7.884, 12.62, 11.375], [7.09, 6.151, 9.951], [9.328, 13.682, 4.158], [5.032, 2.265, 5.683], [2.516, 3.486, 7.685], [7.853, 3.652, 7.79], [9.092, 5.227, 10.728], [10.499, 2.422, 1.559], [11.497, 11.306, 11.284], [10.7, 8.18, 12.155], [5.622, 5.685, 5.089], [2.595, 3.311, 0.304], [7.252, 1.036, 0.171], [0.247, 6.268, 8.233], [1.1, 3.426, 12.256], [13.65, 0.653, 0.597], [5.629, 9.128, 3.819], [0.089, 0.203, 9.959], [13.708, 1.516, 6.306], [10.597, 1.34, 12.116], [1.534, 10.31, 10.911], [2.47, 1.615, 3.272], [4.385, 4.419, 8.732], [0.126, 13.231, 5.053], [4.46, 7.663, 11.868], [6.152, 0.56, 6.727], [6.691, 12.24, 2.178], [9.596, 1.179, 9.902], [2.336, 13.28, 4.396], [9.368, 10.957, 10.413], [3.318, 13.708, 11.844], [13.482, 3.479, 3.13], [9.621, 6.198, 12.803], [12.133, 6.798, 9.403], [9.179, 4.996, 6.37], [1.385, 6.644, 2.189], [0.055, 9.664, 0.334], [11.468, 12.594, 7.654], [7.73, 7.79, 8.368], [5.198, 2.606, 10.012]], "Si": [[1.828, 8.222, 0.61], [5.088, 8.119, 0.263], [8.963, 12.166, 2.505], [7.102, 10.008, 2.341], [6.151, 6.979, 3.292], [7.746, 5.021, 4.593], [2.045, 1.213, 1.058], [12.732, 12.024, 9.457], [0.037, 7.92, 3.491], [12.717, 2.68, 1.103], [9.044, 13.698, 13.009], [12.578, 0.78, 8.149]]}}, "run_times": ["a learned potential's quench at 0.5 K/ps in LAMMPS, 4 melts to a run, 4 runs (400 atoms): 3,991 to 6,416 s each on 4 vCPUs (AMD EPYC).", "a learned potential's quench of 6 small cells in LAMMPS (80 atoms): 275 s on 4 vCPUs (AMD EPYC).", "r²SCAN-D3 relaxation, 6 runs (80 atoms): 206 to 676 s each on 16 vCPUs (AMD EPYC, Intel Xeon).", "r²SCAN-D3 single point, 6 runs (80 atoms): 11 to 29 s each on 16 vCPUs (AMD EPYC, Intel Xeon).", "HSE06 single point, 6 runs (80 atoms): 35 to 55 s each on 16 vCPUs (AMD EPYC, Intel Xeon)."]}